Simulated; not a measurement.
{"material": "Fm-3m MgO(100) on F-43m GaAs(110)", "family": "junctions of semiconductors and insulators", "design": {"substrate": "GaAs", "film": "MgO", "fit": 1}, "method": "One abrupt interface between two stoichiometric slabs in vacuum, at 0 K, with the film strained to the substrate. Indices are on the axes of each space group's standard setting. Each crystal was relaxed beforehand in r²SCAN+rVV10 in VASP. The learned potential PET-MAD ranked its faces and endings, and with D3 chose the arrangement, and but for magnetic metals and some other magnets set the film's thinning and inner displacements and each slab's far face, which DFT holds as they are. r²SCAN+rVV10 in our DFT code (PAW, 480 eV, dipole correction) relaxed up to 6 Å on each side of the interface, and the same atoms of each slab alone, for up to three pairs of endings. The values are those of the pair with the highest work of separation less the cost of its two cuts, which is the potential's less what the bare slabs gain in DFT. Band edges are those of the unstrained bulk crystals in HSE06, plus any spin–orbit shift from r²SCAN in VASP, lined up by the atoms' potentials in each slab's middle, and followed to the interface along any field there.", "check_against_measurements": {"summary": "The valence offsets were compared with published measurements on 103 pairs, whatever face was measured, and the conduction offsets on 40, many of them derived from measured gaps. They were 0.91 and 0.93 eV off (root mean square). Half of the valence offsets were within 0.38 eV, but 19 missed by over 1 eV, and the worst by 3.9 eV. Sorted afterwards, those with a face that is said to be made neutral by a partly filled plane, or with a warning of a field, did no better than predicting no change, and those with a gap of over 6 eV were about 1.2 eV off. The work and the dipole are unchecked. About a fifth of the library was added after this comparison: most of its magnets, ordered alloys and semimetals, every crystal of over 24 atoms, and those with Pr, Nd or a noble gas.", "properties": {"valence offset": {"bar": "missed, with a mean error in a change of 0.92 eV, against a bar of 0.35 and 1.76 for predicting no change", "least_change_taken_as_resolved": "0.95 eV"}, "conduction offset": {"bar": "missed, with a mean error in a change of 0.70 eV, against a bar of 0.35 and 1.42 for predicting no change", "least_change_taken_as_resolved": "0.95 eV"}}}, "known_limit": "Our DFT code often warns that a k-mesh, which is shifted off Γ, lacks the crystal's symmetry. For 107 bulk crystals with that warning, the HSE06 gaps were within 0.1 eV of VASP's. Its effect on the slabs is untested.", "warnings": ["Nothing tests how far the two crystals would react in time, or whether this interface could be grown. Other faces, endings or oxygen contents can give very different values."], "substrate": {"formula": "GaAs", "space_group": "F-43m", "lattice_lengths_A": [5.65, 5.65, 5.65], "face": "(110)", "cells_in_the_ending": 1, "outer_planes_before_relaxing": "GaAs, GaAs at 2.0 Å", "on_the_relaxed_bare_face": "each element's outermost atom lies at a depth of 0.0 Å for As and 0.7 Å for Ga", "hse06_gap_eV": 1.31, "r2scan_rvv10_gap_without_spin_orbit_coupling_eV": 1.02, "spin_orbit_coupling_included": true, "bare_ionisation_energy_eV": 5.17, "bare_electron_affinity_eV": 3.87}, "film": {"formula": "MgO", "space_group": "Fm-3m", "lattice_lengths_A": [4.185, 4.185, 4.185], "face": "(100)", "cells_in_the_ending": 1, "outer_planes_before_relaxing": "MgO, MgO at 2.1 Å", "on_the_relaxed_bare_face": "each element's outermost atom lies at a depth of 0.0 Å for O and 0.0 Å for Mg", "note": "The lattice lengths are the unstrained crystal's, and the bare levels the strained film's.", "hse06_gap_eV": 6.69, "r2scan_rvv10_gap_without_spin_orbit_coupling_eV": 5.78, "spin_orbit_coupling_included": false, "bare_ionisation_energy_eV": 6.24, "bare_electron_affinity_eV": -0.46}, "fit": "8 cells of MgO(100) on 3 of GaAs(110), with [011] along [001], in 67.7 Å² and 216 atoms; the film is strained by +1.3% and −4.5% in the plane and +1.0% along its normal", "values": {"valence_offset_eV": -1.17, "conduction_offset_eV": 4.22, "work_of_separation_J_per_m2": 0.3, "shortest_distance_across_A": 3.05, "interface_dipole_eV": -0.1, "alignment": "straddling (type I), with the lower conduction edge in GaAs and the higher valence edge in GaAs"}, "standard_errors": {}, "definitions": {"valence_offset_eV": "The film's valence edge less the substrate's.", "conduction_offset_eV": "The film's conduction edge less the substrate's.", "work_of_separation_J_per_m2": "The energy to part the interface into two relaxed slabs, with the film still strained.", "shortest_distance_across_A": "The shortest distance between an atom of the substrate and one of the film.", "interface_dipole_eV": "How far joining raises the film's levels against the substrate's, from where a common vacuum level puts them."}, "search": ["the learned potential PET-MAD, with D3's dispersion, relaxed 32 placings, and has a work of separation of 0.47 J/m² for this one", "GaAs ends, before relaxing and in one cell of its face, in GaAs, GaAs at 2.0 Å", "MgO ends, before relaxing and in one cell of its face, in MgO, MgO at 2.1 Å"], "other_endings": [], "bonding": "shortest distance across 3.05 Å (Mg–As, the film's atom first); contacts within 1.17 times their covalent radii and 0.7 Å of both atoms' shortest: none", "structure": {"cell_A": [[0.0, 5.65, 0.0], [-11.985, 0.0, 0.0], [0.0, 0.0, 56.0]], "symbols": "Ga As Ga As Ga As Ga As Ga As Ga As Ga As Ga As Ga As Ga As Ga As Ga As Ga As Ga As Ga As Ga As Ga As Ga As Ga As Ga As Ga As Ga As Ga As Ga As Ga As Ga As Ga As Ga As Ga As Ga As Ga As Ga As Ga As Ga As Ga As Ga As Mg O Mg O Mg O Mg O Mg O Mg O Mg O Mg O Mg O Mg O Mg O Mg O Mg O Mg O Mg O Mg O Mg O Mg O Mg O Mg O Mg O Mg O Mg O Mg O Mg O Mg O Mg O Mg O Mg O Mg O Mg O Mg O Mg O Mg O Mg O Mg O Mg O Mg O Mg O Mg O Mg O Mg O Mg O Mg O Mg O Mg O Mg O Mg O Mg O Mg O Mg O Mg O Mg O Mg O Mg O Mg O Mg O Mg O Mg O Mg O Mg O Mg O Mg O Mg O Mg O Mg O Mg O Mg O Mg O Mg O Mg O Mg O", "substrate_atoms": 72, "positions_from_the_learned_potential_A": [[-6.0, 2.42, 7.48], [-8.0, 1.23, 6.81], [-7.99, 0.01, 8.97], [-6.0, 4.25, 9.07], [-5.99, 2.81, 11.06], [-7.99, 1.39, 11.03], [-7.99, 0.0, 13.04], [-5.99, 4.24, 13.04], [-5.99, 2.82, 15.04], [-7.99, 1.41, 15.04], [-7.99, 0.0, 17.04], [-5.99, 4.24, 17.04], [-5.99, 2.82, 19.04], [-7.99, 1.41, 19.04], [-7.99, 0.0, 21.03], [-5.99, 4.24, 21.03], [-5.99, 2.82, 23.03], [-7.99, 1.41, 23.03], [-7.99, 5.64, 25.0], [-5.99, 4.23, 25.05], [-5.99, 2.86, 27.09], [-7.98, 1.43, 27.01], [-7.99, 5.28, 28.58], [-5.99, 4.09, 29.26], [-2.0, 2.42, 7.48], [-4.0, 1.23, 6.81], [-4.0, 0.01, 8.97], [-2.0, 4.25, 9.07], [-2.0, 2.81, 11.06], [-4.0, 1.39, 11.03], [-3.99, 0.0, 13.04], [-2.0, 4.24, 13.04], [-2.0, 2.82, 15.04], [-3.99, 1.41, 15.04], [-3.99, 0.0, 17.04], [-2.0, 4.24, 17.04], [-2.0, 2.82, 19.04], [-3.99, 1.41, 19.04], [-3.99, 0.0, 21.03], [-2.0, 4.24, 21.03], [-2.0, 2.82, 23.03], [-3.99, 1.41, 23.03], [-3.99, 5.65, 25.0], [-2.0, 4.23, 25.05], [-1.99, 2.84, 27.08], [-4.0, 1.43, 27.02], [-3.99, 5.28, 28.59], [-1.98, 4.1, 29.22], [-9.99, 2.42, 7.48], [-0.01, 1.23, 6.81], [-0.0, 0.01, 8.97], [-9.99, 4.25, 9.07], [-9.99, 2.81, 11.06], [-0.0, 1.39, 11.03], [-11.98, 0.0, 13.04], [-9.99, 4.24, 13.04], [-9.99, 2.82, 15.04], [0.0, 1.41, 15.04], [0.0, 0.0, 17.04], [-9.99, 4.24, 17.04], [-9.99, 2.82, 19.04], [-11.98, 1.41, 19.04], [-11.98, 0.0, 21.03], [-9.99, 4.24, 21.03], [-9.99, 2.82, 23.03], [0.0, 1.41, 23.03], [-11.98, 5.63, 24.99], [-9.98, 4.22, 25.05], [-9.99, 2.84, 27.09], [-11.98, 1.43, 27.0], [-11.98, 5.29, 28.57], [-9.99, 4.09, 29.22], [-4.47, 1.14, 49.18], [-2.97, 2.56, 49.19], [-2.98, 2.56, 47.07], [-4.47, 1.14, 47.05], [-1.48, 3.97, 44.96], [-2.97, 2.56, 44.94], [-2.97, 2.56, 42.84], [-1.47, 1.14, 42.84], [-4.47, 1.14, 40.73], [-2.97, 2.56, 40.73], [-2.97, 2.56, 38.62], [-4.47, 3.97, 38.62], [-4.47, 1.14, 36.49], [-2.97, 2.56, 36.53], [-2.97, 2.56, 34.38], [-4.47, 1.14, 34.43], [-4.48, 1.15, 32.32], [-2.99, 2.55, 32.3], [-1.48, 1.14, 49.18], [-11.96, 2.56, 49.19], [-11.96, 2.56, 47.07], [-1.48, 1.14, 47.05], [-10.46, 3.97, 44.96], [-11.96, 2.56, 44.94], [-11.96, 2.56, 42.84], [-10.46, 1.14, 42.84], [-1.47, 1.14, 40.73], [-11.96, 2.56, 40.73], [-11.96, 2.56, 38.62], [-1.47, 3.97, 38.62], [-1.47, 1.14, 36.48], [-11.96, 2.56, 36.52], [-11.96, 2.57, 34.35], [-1.47, 1.14, 34.41], [-1.49, 1.15, 32.27], [-11.96, 2.55, 32.26], [-10.47, 1.14, 49.18], [-8.97, 2.56, 49.19], [-8.97, 2.56, 47.07], [-10.47, 1.14, 47.05], [-7.47, 3.97, 44.96], [-8.97, 2.56, 44.94], [-8.96, 2.56, 42.84], [-7.47, 1.14, 42.84], [-10.46, 1.14, 40.73], [-8.96, 2.56, 40.73], [-8.96, 2.56, 38.62], [-10.46, 3.97, 38.62], [-10.47, 1.14, 36.48], [-8.97, 2.56, 36.53], [-8.97, 2.56, 34.38], [-10.47, 1.14, 34.41], [-10.46, 1.15, 32.27], [-8.95, 2.55, 32.3], [-7.47, 1.14, 49.18], [-5.97, 2.56, 49.19], [-5.97, 2.56, 47.07], [-7.47, 1.14, 47.05], [-4.47, 3.97, 44.96], [-5.97, 2.56, 44.94], [-5.97, 2.56, 42.84], [-4.47, 1.14, 42.84], [-7.47, 1.14, 40.73], [-5.97, 2.56, 40.73], [-5.97, 2.56, 38.62], [-7.47, 3.97, 38.62], [-7.47, 1.14, 36.49], [-5.97, 2.56, 36.53], [-5.97, 2.56, 34.4], [-7.47, 1.14, 34.43], [-7.46, 1.15, 32.32], [-5.97, 2.55, 32.34], [-4.47, 3.97, 49.18], [-2.97, 5.38, 49.19], [-2.98, 5.38, 47.07], [-4.47, 3.97, 47.05], [-1.48, 1.14, 44.96], [-2.97, 5.38, 44.94], [-2.97, 5.38, 42.84], [-1.47, 3.97, 42.84], [-4.47, 3.97, 40.73], [-2.97, 5.38, 40.73], [-2.97, 5.38, 38.62], [-4.47, 1.14, 38.62], [-4.47, 3.97, 36.49], [-2.97, 5.38, 36.53], [-2.97, 5.37, 34.37], [-4.47, 3.97, 34.43], [-4.49, 3.96, 32.27], [-3.0, 5.39, 32.28], [-1.48, 3.97, 49.18], [-11.96, 5.38, 49.19], [-11.96, 5.38, 47.07], [-1.48, 3.97, 47.05], [-10.46, 1.14, 44.96], [-11.96, 5.38, 44.94], [-11.96, 5.38, 42.84], [-10.46, 3.97, 42.84], [-1.47, 3.97, 40.73], [-11.96, 5.38, 40.73], [-11.96, 5.38, 38.62], [-1.47, 1.14, 38.62], [-1.47, 3.97, 36.48], [-11.96, 5.38, 36.52], [-11.96, 5.37, 34.35], [-1.48, 3.97, 34.41], [-1.49, 3.96, 32.17], [-11.97, 5.39, 32.25], [-10.47, 3.97, 49.18], [-8.97, 5.38, 49.19], [-8.97, 5.38, 47.07], [-10.47, 3.97, 47.05], [-7.47, 1.14, 44.96], [-8.97, 5.38, 44.94], [-8.96, 5.38, 42.84], [-7.47, 3.97, 42.84], [-10.46, 3.97, 40.73], [-8.96, 5.38, 40.73], [-8.96, 5.38, 38.62], [-10.46, 1.14, 38.62], [-10.47, 3.97, 36.48], [-8.97, 5.38, 36.53], [-8.97, 5.37, 34.37], [-10.47, 3.97, 34.41], [-10.46, 3.96, 32.16], [-8.95, 5.39, 32.28], [-7.47, 3.97, 49.18], [-5.97, 5.38, 49.19], [-5.97, 5.38, 47.07], [-7.47, 3.97, 47.05], [-4.47, 1.14, 44.96], [-5.97, 5.38, 44.94], [-5.97, 5.38, 42.84], [-4.47, 3.97, 42.84], [-7.47, 3.97, 40.73], [-5.97, 5.38, 40.73], [-5.97, 5.38, 38.62], [-7.47, 1.14, 38.62], [-7.47, 3.97, 36.49], [-5.97, 5.38, 36.53], [-5.97, 5.38, 34.4], [-7.47, 3.97, 34.43], [-7.46, 3.96, 32.27], [-5.97, 5.39, 32.32]], "relaxed_positions_A": [[-6.0, 2.42, 7.48], [-8.0, 1.23, 6.81], [-7.99, 0.01, 8.97], [-6.0, 4.25, 9.07], [-5.99, 2.81, 11.06], [-7.99, 1.39, 11.03], [-7.99, 0.0, 13.04], [-5.99, 4.24, 13.04], [-5.99, 2.82, 15.04], [-7.99, 1.41, 15.04], [-7.99, 0.0, 17.04], [-5.99, 4.24, 17.04], [-5.99, 2.82, 19.04], [-7.99, 1.41, 19.04], [-7.99, 0.0, 21.03], [-5.99, 4.24, 21.03], [-5.99, 2.82, 23.03], [-7.99, 1.41, 23.03], [-7.99, 5.64, 25.02], [-5.99, 4.22, 25.04], [-5.99, 2.86, 27.1], [-7.99, 1.44, 27.02], [-7.99, 5.28, 28.61], [-5.99, 4.08, 29.25], [-2.0, 2.42, 7.48], [-4.0, 1.23, 6.81], [-4.0, 0.01, 8.97], [-2.0, 4.25, 9.07], [-2.0, 2.81, 11.06], [-4.0, 1.39, 11.03], [-3.99, 0.0, 13.04], [-2.0, 4.24, 13.04], [-2.0, 2.82, 15.04], [-3.99, 1.41, 15.04], [-3.99, 0.0, 17.04], [-2.0, 4.24, 17.04], [-2.0, 2.82, 19.04], [-3.99, 1.41, 19.04], [-3.99, 0.0, 21.03], [-2.0, 4.24, 21.03], [-2.0, 2.82, 23.03], [-3.99, 1.41, 23.03], [-4.0, 5.64, 25.02], [-2.0, 4.22, 25.04], [-1.99, 2.85, 27.09], [-3.99, 1.44, 27.02], [-3.99, 5.28, 28.61], [-1.99, 4.07, 29.22], [-9.99, 2.42, 7.48], [-0.01, 1.23, 6.81], [-0.0, 0.01, 8.97], [-9.99, 4.25, 9.07], [-9.99, 2.81, 11.06], [-0.0, 1.39, 11.03], [-11.98, 0.0, 13.04], [-9.99, 4.24, 13.04], [-9.99, 2.82, 15.04], [0.0, 1.41, 15.04], [0.0, 0.0, 17.04], [-9.99, 4.24, 17.04], [-9.99, 2.82, 19.04], [-11.98, 1.41, 19.04], [-11.98, 0.0, 21.03], [-9.99, 4.24, 21.03], [-9.99, 2.82, 23.03], [0.0, 1.41, 23.03], [-11.98, 5.64, 25.01], [-9.99, 4.22, 25.04], [-10.0, 2.85, 27.09], [-11.98, 1.43, 27.01], [-11.98, 5.28, 28.62], [-9.99, 4.07, 29.22], [-4.48, 1.13, 49.19], [-2.98, 2.54, 49.2], [-2.98, 2.54, 47.09], [-4.48, 1.13, 47.07], [-1.48, 3.96, 44.98], [-2.98, 2.54, 44.96], [-2.97, 2.54, 42.86], [-1.48, 1.13, 42.86], [-4.47, 1.13, 40.75], [-2.97, 2.54, 40.75], [-2.97, 2.54, 38.63], [-4.47, 3.96, 38.63], [-4.47, 1.13, 36.52], [-2.97, 2.54, 36.51], [-2.97, 2.55, 34.39], [-4.47, 1.13, 34.41], [-4.48, 1.14, 32.32], [-2.99, 2.54, 32.27], [-1.48, 1.13, 49.19], [-11.97, 2.54, 49.2], [-11.97, 2.54, 47.09], [-1.48, 1.13, 47.07], [-10.47, 3.96, 44.98], [-11.96, 2.54, 44.96], [-11.96, 2.54, 42.86], [-10.47, 1.13, 42.86], [-1.48, 1.13, 40.75], [-11.96, 2.54, 40.75], [-11.96, 2.54, 38.63], [-1.48, 3.96, 38.63], [-1.47, 1.13, 36.51], [-11.96, 2.54, 36.51], [-11.96, 2.55, 34.37], [-1.47, 1.13, 34.39], [-1.48, 1.14, 32.28], [-11.96, 2.54, 32.24], [-10.47, 1.13, 49.19], [-8.97, 2.54, 49.2], [-8.97, 2.54, 47.09], [-10.47, 1.13, 47.07], [-7.47, 3.96, 44.98], [-8.97, 2.54, 44.96], [-8.97, 2.54, 42.86], [-7.47, 1.13, 42.86], [-10.47, 1.13, 40.75], [-8.97, 2.54, 40.75], [-8.97, 2.54, 38.63], [-10.47, 3.96, 38.63], [-10.47, 1.13, 36.51], [-8.97, 2.54, 36.51], [-8.97, 2.55, 34.39], [-10.47, 1.13, 34.38], [-10.46, 1.14, 32.28], [-8.95, 2.54, 32.27], [-7.47, 1.13, 49.19], [-5.97, 2.54, 49.2], [-5.97, 2.54, 47.09], [-7.47, 1.13, 47.07], [-4.47, 3.96, 44.98], [-5.97, 2.54, 44.96], [-5.97, 2.54, 42.86], [-4.47, 1.13, 42.86], [-7.47, 1.13, 40.75], [-5.97, 2.54, 40.75], [-5.97, 2.54, 38.63], [-7.47, 3.96, 38.63], [-7.47, 1.13, 36.52], [-5.97, 2.54, 36.52], [-5.97, 2.54, 34.41], [-7.47, 1.13, 34.41], [-7.46, 1.14, 32.32], [-5.97, 2.54, 32.3], [-4.48, 3.96, 49.19], [-2.98, 5.37, 49.2], [-2.98, 5.37, 47.09], [-4.48, 3.96, 47.07], [-1.48, 1.13, 44.98], [-2.98, 5.37, 44.96], [-2.97, 5.37, 42.86], [-1.48, 3.96, 42.86], [-4.47, 3.96, 40.75], [-2.97, 5.37, 40.75], [-2.97, 5.37, 38.63], [-4.47, 1.13, 38.63], [-4.47, 3.96, 36.52], [-2.97, 5.37, 36.51], [-2.97, 5.37, 34.39], [-4.47, 3.96, 34.4], [-4.48, 3.95, 32.29], [-2.99, 5.37, 32.24], [-1.48, 3.96, 49.19], [-11.97, 5.37, 49.2], [-11.97, 5.37, 47.09], [-1.48, 3.96, 47.07], [-10.47, 1.13, 44.98], [-11.96, 5.37, 44.96], [-11.96, 5.37, 42.86], [-10.47, 3.96, 42.86], [-1.48, 3.96, 40.75], [-11.96, 5.37, 40.75], [-11.96, 5.37, 38.63], [-1.48, 1.13, 38.63], [-1.47, 3.96, 36.51], [-11.96, 5.37, 36.51], [-11.96, 5.37, 34.37], [-1.47, 3.96, 34.38], [-1.49, 3.95, 32.23], [-11.96, 5.37, 32.2], [-10.47, 3.96, 49.19], [-8.97, 5.37, 49.2], [-8.97, 5.37, 47.09], [-10.47, 3.96, 47.07], [-7.47, 1.13, 44.98], [-8.97, 5.37, 44.96], [-8.97, 5.37, 42.86], [-7.47, 3.96, 42.86], [-10.47, 3.96, 40.75], [-8.97, 5.37, 40.75], [-8.97, 5.37, 38.63], [-10.47, 1.13, 38.63], [-10.47, 3.96, 36.51], [-8.97, 5.37, 36.51], [-8.97, 5.37, 34.39], [-10.47, 3.96, 34.38], [-10.46, 3.95, 32.23], [-8.95, 5.37, 32.23], [-7.47, 3.96, 49.19], [-5.97, 5.37, 49.2], [-5.97, 5.37, 47.09], [-7.47, 3.96, 47.07], [-4.47, 1.13, 44.98], [-5.97, 5.37, 44.96], [-5.97, 5.37, 42.86], [-4.47, 3.96, 42.86], [-7.47, 3.96, 40.75], [-5.97, 5.37, 40.75], [-5.97, 5.37, 38.63], [-7.47, 1.13, 38.63], [-7.47, 3.96, 36.52], [-5.97, 5.37, 36.52], [-5.97, 5.37, 34.4], [-7.47, 3.96, 34.4], [-7.46, 3.95, 32.29], [-5.97, 5.37, 32.27]], "largest_force_eV_per_A": 0.034}, "run_times": ["structure search with the learned potential PET-MAD and D3 (216 atoms): 244 s on 16 vCPUs (AMD EPYC).", "r²SCAN+rVV10 potentials and edges of a bulk crystal in our DFT code, 2 runs (2 atoms): 6 to 9 s each on 16 vCPUs (Intel Xeon).", "HSE06 band edges of a bulk crystal in our DFT code, 2 runs (2 atoms): 4 to 11 s each on 16 vCPUs (AMD EPYC, Intel Xeon).", "r²SCAN+rVV10 relaxation of a slab in our DFT code, 3 runs (72 to 216 atoms): 53 to 1,912 s each on 16 vCPUs (AMD EPYC).", "r²SCAN+rVV10 single point of a slab in our DFT code, 3 runs (72 to 216 atoms): 55 to 333 s each on 16 vCPUs (AMD EPYC)."]}